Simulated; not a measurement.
{"formula": "Sr5P4", "space_group": "Cmce", "property": "orbital make-up of the electronic states", "method": {"name": "r²SCAN+rVV10, with Löwdin's projections of the states", "program": "our DFT code", "known_error": "In our tests on 61 crystals, our DFT code and VASP agreed within 0.05 eV on a centre and 1 point on a share nine times in ten, but another choice of orbitals often changes a share by 10 to 60% of itself, and typically moves a centre by 0.1 eV, or by 0.3 for an early metal's d and 0.7 for a metal's p."}, "notes": ["Our DFT code projects the states on free atoms' orbitals, made orthogonal by Löwdin's method, and our own script averages over energy, so counts and shares are approximate.", "A shell's centre is the mean energy of the middle 80% of its filled states, over all its element's atoms, and its marks are the means around their 10% and 90% points. Its count includes its share of the bonds, so a formally empty shell has one too.", "Energies are from the valence-band top, and states are counted down to −17 eV. A shell may have gaps between its marks, so its centre is a mean and needn't be a level. Weight in a distant band can pull a mark far out, and the centre too.", "The shares of the highest filled and the lowest empty state are means over any states that are degenerate with them. Those within 0.3 eV can differ, since a flatter band nearby can outweigh that state.", "The rest of the states lies in shells that aren't named, such as most elements' outer s, or in no orbital, as between the atoms. Most metals' empty p shells aren't projected on, so their neighbours' counts and shares take in part of that weight.", "The empty d shell of Sr is projected on for the shares, and not for the counts.", "The d shell of Sr is wide enough to take in part of the neighbours' states, so its weight in the filled states can be too high."], "caution": "The crystal's structure or ground state is in some doubt; see the notes after the results.", "structure": {"cell": {"a": 15.729, "b": 7.918, "c": 7.963}, "sites": [["Sr", "4a", 0, 0, 0], ["Sr", "16g", 0.147, 0.1686, 0.3365], ["P", "8d", 0.1963, 0, 0], ["P", "8f", 0, 0.103, 0.6025]], "relaxed_in": "r²SCAN+rVV10", "starting_structure": "a guess, made by putting other elements into another crystal's structure, and relaxing or resizing it with learned potentials"}, "values": {"filled_shells": {"P 3p": {"electrons_per_atom": 4.7, "centre_eV": -1.68, "lower_mark_eV": -3.5, "upper_mark_eV": -0.6}}, "shares_within_0.3_eV_of_the_valence_band_top_percent": {"P 3p": 80, "Sr 4d": 15, "the rest": 5}, "shares_within_0.3_eV_of_the_conduction_band_bottom_percent": {"Sr 4d": 54, "P 3p": 27, "the rest": 19}, "shares_of_the_highest_filled_state_percent": {"P 3p": 88, "Sr 4d": 5, "the rest": 7}, "shares_of_the_lowest_empty_state_percent": {"Sr 4d": 50, "P 3p": 27, "the rest": 22}}, "ground_state": {"method": "r²SCAN+rVV10", "program": "our DFT code", "energy_above_hull_meV_per_atom": 0, "magnetic_order": "none"}, "notes_on_the_results": {"notes": ["The remaining notes are on the crystal's structure and ground state.", "At its size, the gap in r²SCAN+rVV10 is typically 20 to 40% too narrow, by our tests, and can be under half the real one."]}, "run_times": {"this_property": ["Our DFT code, r²SCAN+rVV10 single point with density of states, 2 runs (18 atoms, 4×4×4 k-mesh, 448-point k-mesh for the density of states): 39 to 47 s each on 16 vCPUs (AMD EPYC).", "Of these, the runs added for the analysis of the shells (methods run: r²SCAN+rVV10) used 10 vCPU-minutes.", "Of these, the runs added for the analysis of the band edges (methods run: r²SCAN+rVV10) used 13 vCPU-minutes.", "A calculation may also rest on runs that weren't added for it."]}}